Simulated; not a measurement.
{"formula": "Ba3VS5", "space_group": "Pnma", "property": "effective masses", "method": {"name": "r²SCAN+rVV10 without spin–orbit coupling or phonons, as the bare bands' conductivity masses, averaged over each edge's carriers at 300 K", "program": "The DFT code and BoltzTraP2 26.3.1"}, "notes": ["A carrier's mass is the harmonic mean over directions.", "The distance to the next band is the least at one k-point, among the states within 0.1 eV of the edge.", "The moments are held in their order, which a real crystal may have lost at 300 K. Another order, even of nearly the same energy, can halve or double a heavy mass.", "Values are capped at 50 mₑ. A heavier mass is only rough, and the interpolation's noise can make it far too light.", "Coordinates of k are in the reciprocal axes of the conventional cell.", "The remaining notes are on the crystal's structure and ground state.", "Without a U, the gap in r²SCAN+rVV10 of a compound with moments on an open d shell can be several times too narrow.", "r²SCAN+rVV10 can choose the wrong magnetic order, or give one to a crystal that really has none."], "caution": "Some of these results are doubtful; see the notes after them.", "structure": {"cell": {"a": 11.946, "b": 9.568, "c": 8.63}, "sites": [["Ba", "4c", 0.0216, 0.25, 0.1078], ["Ba", "8d", 0.1817, 0.0205, 0.587], ["V", "4c", 0.4048, 0.25, 0.8088], ["S", "4c", 0.2247, 0.25, 0.8633], ["S", "4c", 0.2646, 0.25, 0.3215], ["S", "4c", 0.4929, 0.25, 0.0281], ["S", "8d", 0.0526, 0.559, 0.1841]], "relaxed_in": "r²SCAN+rVV10", "starting_structure": "a guess, made by putting other elements into another crystal's structure, and relaxing or resizing it with learned potentials"}, "values": {"electron_mass_mₑ": 16, "electron_masses_by_direction_mₑ": {"along b": 12, "along c": 14, "along a": 28}, "electron_density_of_states_mass_mₑ": 11, "effective_density_of_conduction_states_at_300_K_per_cm3": 8.8e+20, "conduction_bottom_at": "near k = (0.26, 0, 0.26)", "distance_to_the_next_conduction_band_of_its_spin_eV": 0.0, "hole_mass_mₑ": 5.5, "hole_masses_by_direction_mₑ": {"along b": 3.6, "along c": 3.8, "along a": "over 50"}, "hole_density_of_states_mass_mₑ": 4.7, "effective_density_of_valence_states_at_300_K_per_cm3": 2.5e+20, "valence_top_at": "zone-boundary point k = (0, 0, 0.5)", "distance_to_the_next_valence_band_of_its_spin_eV": 0.05}, "ground_state": {"method": "r²SCAN+rVV10", "program": "dft", "energy_above_hull_meV_per_atom": 0, "magnetic_order": "antiferromagnetic"}, "notes_on_the_results": {"notes": ["The conduction band comes within 0.02 eV of its bottom at a point near k = (0.28, 0, 0.25) too.", "Holes, whose edge lies at the zone-boundary point k = (0, 0, 0.5): 3.62 mₑ along b, 3.76 along c and 120 along a, with a harmonic mean of 5.45. Their density-of-states mass, with all bands and valleys, is 4.68 mₑ. At the edge's own wavevector, the next band of its spin lies 0.28 eV lower. Among the states within 0.1 eV of the edge, that vertical distance falls to about 0.05 eV.", "The gap of these bands, 0.41 eV, is well under HSE06's, 1.93, but HSE06 can overstate the gaps of such compounds, so either may be the nearer.", "The real crystal may be a metal, without these band edges."], "on_the_method": {"known_error": "We have no test on magnets or on bands as narrow as its electrons' and holes', whose masses depend strongly on the functional, and whose real carriers often hop as small polarons."}}, "run_times": {"this_property": ["r²SCAN+rVV10 single point with band energies, 6 runs (36 atoms, 54 k-points, spin-polarised): from 47 s (bands at 1 k-point) to 4.8 min (bands at 320 k-points) on 16 vCPUs (AMD EPYC), summing to 16 min.", "BoltzTraP2, band interpolation and Boltzmann transport (36 atoms, 12 bands, 323 irreducible k-points): 5 s on 4 vCPUs (AMD EPYC).", "Together these used 4.3 vCPU-hours."]}}